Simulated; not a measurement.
{"material": "Pnma LaBO₃(100) on P2₁ AsS₂(100)", "family": "junctions of semiconductors and insulators", "design": {"substrate": "AsS2", "film": "LaBO3", "fit": 1}, "method": "One abrupt interface between two stoichiometric slabs in vacuum, at 0 K, with the film strained to the substrate. Indices are on the axes of each space group's standard setting. Each crystal was relaxed beforehand in r²SCAN+rVV10 in VASP. The learned potential PET-MAD ranked its faces and endings, and with D3 chose the arrangement, and but for magnetic metals and some other magnets set the film's thinning and inner displacements and each slab's far face, which DFT holds as they are. r²SCAN+rVV10 in our DFT code (PAW, 480 eV, dipole correction) relaxed up to 6 Å on each side of the interface, and the same atoms of each slab alone, for up to three pairs of endings. The values are those of the pair with the highest work of separation less the cost of its two cuts, which is the potential's less what the bare slabs gain in DFT. Band edges are those of the unstrained bulk crystals in HSE06, plus any spin–orbit shift from r²SCAN in VASP, lined up by the atoms' potentials in each slab's middle, and followed to the interface along any field there.", "check_against_measurements": {"summary": "The valence offsets were compared with published measurements on 103 pairs, whatever face was measured, and the conduction offsets on 40, many of them derived from measured gaps. They were 0.91 and 0.93 eV off (root mean square). Half of the valence offsets were within 0.38 eV, but 19 missed by over 1 eV, and the worst by 3.9 eV. Sorted afterwards, those with a face that is said to be made neutral by a partly filled plane, or with a warning of a field, did no better than predicting no change, and those with a gap of over 6 eV were about 1.2 eV off. The work and the dipole are unchecked. About a fifth of the library was added after this comparison: most of its magnets, ordered alloys and semimetals, every crystal of over 24 atoms, and those with Pr, Nd or a noble gas.", "properties": {"valence offset": {"bar": "missed, with a mean error in a change of 0.92 eV, against a bar of 0.35 and 1.76 for predicting no change", "least_change_taken_as_resolved": "0.95 eV"}, "conduction offset": {"bar": "missed, with a mean error in a change of 0.70 eV, against a bar of 0.35 and 1.42 for predicting no change", "least_change_taken_as_resolved": "0.95 eV"}}}, "warnings": ["Nothing tests how far the two crystals would react in time, or whether this interface could be grown. Other faces, endings or oxygen contents can give very different values."], "caution": "Some of these results are doubtful; see the notes after them.", "substrate": {"formula": "AsS2", "space_group": "P2_1", "lattice_lengths_A": [7.142, 9.996, 7.942], "face": "(100)", "cells_in_the_ending": 1, "outer_planes_before_relaxing": "As, S₂ at 1.5 Å, S₂ at 1.9 Å, AsS₂ at 2.3 Å", "on_the_relaxed_bare_face": "each element's outermost atom lies at a depth of 0.0 Å for As and 0.8 Å for S", "hse06_gap_eV": 2.05, "r2scan_rvv10_gap_without_spin_orbit_coupling_eV": 1.44, "spin_orbit_coupling_included": true, "bare_ionisation_energy_eV": 5.92, "bare_electron_affinity_eV": 3.87}, "film": {"formula": "LaBO3", "space_group": "Pnma", "lattice_lengths_A": [5.806, 5.108, 8.235], "face": "(100)", "cells_in_the_ending": 1, "outer_planes_before_relaxing": "BO₃, La₂ at 1.0 Å, BO₃ at 1.9 Å, BO₃ at 2.9 Å", "on_the_relaxed_bare_face": "each element's outermost atom lies at a depth of 0.0 Å for B, 0.0 Å for O and 0.9 Å for La", "note": "The lattice lengths are the unstrained crystal's, and the bare levels the strained film's.", "hse06_gap_eV": 6.73, "r2scan_rvv10_gap_without_spin_orbit_coupling_eV": 5.33, "spin_orbit_coupling_included": true, "bare_ionisation_energy_eV": 7.27, "bare_electron_affinity_eV": 0.54}, "fit": "2 cells of LaBO₃(100) on 1 of AsS₂(100), with [001] along [001], in 79.4 Å² and 236 atoms; the film is strained by −2.2% and −3.6% in the plane and +4.0% along its normal", "values": {"valence_offset_eV": -2.08, "conduction_offset_eV": 2.61, "work_of_separation_J_per_m2": 0.43, "shortest_distance_across_A": 1.86, "interface_dipole_eV": -0.72, "alignment": "straddling (type I), with the lower conduction edge in AsS₂ and the higher valence edge in AsS₂"}, "standard_errors": {}, "definitions": {"valence_offset_eV": "The film's valence edge less the substrate's.", "conduction_offset_eV": "The film's conduction edge less the substrate's.", "work_of_separation_J_per_m2": "The energy to part the interface into two relaxed slabs, with the film still strained.", "shortest_distance_across_A": "The shortest distance between an atom of the substrate and one of the film.", "interface_dipole_eV": "How far joining raises the film's levels against the substrate's, from where a common vacuum level puts them."}, "search": ["the learned potential PET-MAD, with D3's dispersion, relaxed 32 placings, and has a work of separation of 0.44 J/m² for this one", "AsS₂ ends, before relaxing and in one cell of its face, in As, S₂ at 1.5 Å, S₂ at 1.9 Å, AsS₂ at 2.3 Å", "LaBO₃ ends, before relaxing and in one cell of its face, in BO₃, La₂ at 1.0 Å, BO₃ at 1.9 Å, BO₃ at 2.9 Å"], "other_endings": [], "bonding": "shortest distance across 1.86 Å (O–As, the film's atom first); contacts within 1.17 times their covalent radii and 0.7 Å of both atoms' shortest: O–As 1.3 per nm² at 1.86 Å, La–S 5.0 per nm² at 3.10–3.46 Å", "structure": {"cell_A": [[7.942, 0.0, 0.0], [0.0, 9.996, 0.0], [0.0, 0.0, 64.0]], "symbols": "As S S S S S As S As S S As As S S As S As S S S S S As As S S S S S As S As S S As As S S As S As S S S S S As As S S S S S As S As S S As As S S As S As S S S S S As As S S S S S As S As S S As As S S As S As S S S S S As B O O O La La O O O B B O O O La La O O O B B O O O La La O O O B B O O O La La O O O B B O O O La La O O O B B O O O La La O O O B B O O O La La O O O B B O O O La La O O O B B O O O La La O O O B B O O O La La O O O B B O O O La La O O O B B O O O La La O O O B B O O O La La O O O B B O O O La La O O O B", "substrate_atoms": 96, "positions_from_the_learned_potential_A": [[3.02, 2.95, 7.61], [4.97, 2.15, 8.57], [1.28, 2.42, 9.03], [3.28, 5.03, 8.42], [6.81, 5.02, 8.76], [4.74, 0.19, 9.08], [6.96, 7.23, 9.25], [1.32, 0.41, 9.38], [4.92, 4.83, 10.06], [5.08, 7.08, 10.52], [0.79, 7.19, 10.71], [3.14, 0.03, 10.78], [0.93, 5.04, 11.32], [3.22, 2.14, 11.53], [6.78, 2.11, 11.54], [7.02, 9.88, 11.88], [2.78, 5.27, 12.68], [4.99, 2.12, 13.02], [7.2, 4.97, 12.95], [5.2, 9.89, 13.3], [0.87, 9.88, 13.31], [2.76, 7.08, 13.61], [7.15, 6.78, 13.85], [0.97, 2.05, 13.89], [1.08, 7.04, 15.22], [2.84, 1.79, 15.26], [7.23, 2.08, 15.5], [1.18, 4.88, 15.8], [4.8, 4.89, 15.81], [2.79, 9.94, 16.13], [5.02, 7.11, 16.15], [7.18, 0.23, 16.35], [2.98, 4.86, 17.24], [3.21, 7.08, 17.63], [6.79, 7.11, 17.64], [1.08, 9.95, 17.74], [6.91, 4.95, 18.23], [1.2, 2.11, 18.32], [4.78, 2.08, 18.34], [5.02, 9.86, 18.72], [0.81, 5.23, 19.62], [2.98, 2.12, 19.81], [5.21, 4.94, 19.84], [3.2, 9.89, 20.16], [6.82, 9.88, 20.16], [0.76, 7.08, 20.47], [5.16, 6.78, 20.71], [6.92, 2.05, 20.75], [7.02, 7.04, 22.08], [0.84, 1.79, 22.12], [5.23, 2.08, 22.35], [7.12, 4.88, 22.66], [2.8, 4.89, 22.67], [0.79, 9.94, 22.98], [3.02, 7.11, 23.01], [5.18, 0.23, 23.21], [0.98, 4.86, 24.1], [1.22, 7.08, 24.49], [4.79, 7.11, 24.5], [7.03, 9.95, 24.59], [4.91, 4.95, 25.09], [7.15, 2.11, 25.18], [2.78, 2.08, 25.19], [3.02, 9.86, 25.58], [6.76, 5.23, 26.47], [0.98, 2.12, 26.67], [3.21, 4.94, 26.7], [1.2, 9.89, 27.01], [4.82, 9.88, 27.02], [6.71, 7.08, 27.33], [3.16, 6.78, 27.56], [4.92, 2.05, 27.6], [5.02, 7.04, 28.93], [6.78, 1.79, 28.97], [3.23, 2.08, 29.21], [5.06, 4.89, 29.54], [0.74, 4.8, 29.52], [6.78, 9.94, 29.83], [1.0, 7.01, 29.89], [3.26, 0.24, 30.1], [6.87, 4.79, 30.93], [7.14, 7.02, 31.33], [2.64, 7.01, 31.5], [5.11, 9.97, 31.44], [2.62, 4.95, 32.35], [5.27, 2.09, 32.13], [0.9, 2.08, 32.16], [1.3, 9.85, 32.51], [4.55, 5.34, 33.56], [7.05, 1.94, 33.55], [1.08, 5.04, 34.14], [7.32, 9.69, 33.72], [2.88, 0.26, 34.15], [4.94, 7.32, 33.58], [1.1, 6.93, 34.95], [3.63, 8.29, 35.21], [1.23, 7.83, 56.39], [0.49, 6.66, 56.27], [0.5, 8.99, 56.28], [2.59, 7.82, 56.34], [6.53, 7.83, 55.36], [2.33, 0.33, 55.47], [6.58, 0.33, 54.49], [4.53, 1.51, 54.49], [4.53, 9.14, 54.48], [5.21, 0.33, 54.43], [1.05, 7.83, 53.46], [1.73, 6.65, 53.43], [1.73, 9.01, 53.42], [7.62, 7.83, 53.32], [3.81, 7.82, 52.52], [7.79, 0.33, 52.36], [3.65, 0.33, 51.53], [5.7, 1.5, 51.42], [5.7, 9.15, 51.42], [5.0, 0.33, 51.41], [1.3, 7.83, 50.43], [0.61, 6.65, 50.42], [0.59, 9.0, 50.42], [2.66, 7.82, 50.31], [6.46, 7.82, 49.46], [2.48, 0.33, 49.36], [6.63, 0.32, 48.51], [4.56, 1.5, 48.4], [4.58, 9.15, 48.39], [5.27, 0.33, 48.39], [1.05, 7.82, 47.41], [1.75, 6.65, 47.4], [1.74, 9.0, 47.4], [7.63, 7.83, 47.29], [3.83, 7.83, 46.44], [7.8, 0.33, 46.34], [3.66, 0.33, 45.49], [5.71, 1.5, 45.38], [5.72, 9.15, 45.38], [5.02, 0.32, 45.37], [1.3, 7.83, 44.4], [0.61, 6.65, 44.38], [0.59, 9.0, 44.38], [2.66, 7.82, 44.27], [6.46, 7.82, 43.42], [2.48, 0.33, 43.32], [6.63, 0.32, 42.48], [4.56, 1.5, 42.36], [4.58, 9.15, 42.35], [5.27, 0.33, 42.35], [1.05, 7.82, 41.37], [1.75, 6.65, 41.38], [1.75, 9.0, 41.33], [7.63, 7.83, 41.26], [3.87, 7.83, 40.35], [7.76, 0.31, 40.3], [3.63, 0.36, 39.43], [5.72, 1.49, 39.42], [5.66, 9.14, 39.12], [5.0, 0.34, 39.24], [1.37, 7.87, 38.37], [0.73, 6.66, 38.44], [0.61, 9.0, 38.33], [2.71, 7.94, 38.19], [6.64, 7.64, 37.27], [2.41, 0.45, 37.38], [6.82, 0.62, 36.55], [4.53, 1.21, 36.68], [5.22, 9.07, 35.82], [5.52, 0.36, 36.32], [1.23, 2.83, 56.39], [0.49, 1.66, 56.27], [0.5, 4.0, 56.28], [2.59, 2.83, 56.34], [6.53, 2.83, 55.36], [2.33, 5.33, 55.47], [6.58, 5.33, 54.49], [4.53, 6.51, 54.49], [4.53, 4.15, 54.48], [5.21, 5.33, 54.43], [1.05, 2.83, 53.46], [1.73, 1.65, 53.43], [1.73, 4.01, 53.42], [7.62, 2.83, 53.32], [3.81, 2.83, 52.52], [7.79, 5.33, 52.36], [3.65, 5.32, 51.53], [5.7, 6.5, 51.42], [5.7, 4.15, 51.42], [5.0, 5.32, 51.41], [1.3, 2.83, 50.43], [0.61, 1.65, 50.42], [0.59, 4.0, 50.42], [2.66, 2.82, 50.31], [6.46, 2.83, 49.46], [2.48, 5.33, 49.36], [6.63, 5.32, 48.51], [4.56, 6.5, 48.4], [4.58, 4.15, 48.39], [5.27, 5.33, 48.39], [1.05, 2.83, 47.41], [1.75, 1.65, 47.4], [1.74, 4.0, 47.4], [7.63, 2.83, 47.29], [3.83, 2.83, 46.44], [7.8, 5.33, 46.34], [3.66, 5.33, 45.49], [5.71, 6.5, 45.38], [5.72, 4.15, 45.38], [5.02, 5.32, 45.37], [1.3, 2.83, 44.4], [0.61, 1.65, 44.38], [0.59, 4.0, 44.38], [2.66, 2.82, 44.27], [6.46, 2.83, 43.42], [2.48, 5.33, 43.32], [6.63, 5.32, 42.48], [4.56, 6.5, 42.36], [4.58, 4.15, 42.35], [5.27, 5.33, 42.35], [1.04, 2.81, 41.39], [1.73, 1.63, 41.38], [1.75, 3.99, 41.36], [7.63, 2.83, 41.27], [3.83, 2.83, 40.41], [7.81, 5.32, 40.32], [3.66, 5.38, 39.39], [5.76, 6.5, 39.35], [5.7, 4.15, 39.42], [5.02, 5.34, 39.32], [1.27, 2.87, 38.4], [0.61, 1.68, 38.46], [0.58, 4.03, 38.32], [2.62, 2.85, 38.22], [6.37, 2.85, 37.4], [2.5, 5.32, 37.2], [6.6, 5.27, 36.59], [4.57, 6.5, 36.61], [4.5, 4.14, 36.57], [5.25, 5.29, 36.49]], "relaxed_positions_A": [[3.02, 2.95, 7.61], [4.97, 2.15, 8.57], [1.28, 2.42, 9.03], [3.28, 5.03, 8.42], [6.81, 5.02, 8.76], [4.74, 0.19, 9.08], [6.96, 7.23, 9.25], [1.32, 0.41, 9.38], [4.92, 4.83, 10.06], [5.08, 7.08, 10.52], [0.79, 7.19, 10.71], [3.14, 0.03, 10.78], [0.93, 5.04, 11.32], [3.22, 2.14, 11.53], [6.78, 2.11, 11.54], [7.02, 9.88, 11.88], [2.78, 5.27, 12.68], [4.99, 2.12, 13.02], [7.2, 4.97, 12.95], [5.2, 9.89, 13.3], [0.87, 9.88, 13.31], [2.76, 7.08, 13.61], [7.15, 6.78, 13.85], [0.97, 2.05, 13.89], [1.08, 7.04, 15.22], [2.84, 1.79, 15.26], [7.23, 2.08, 15.5], [1.18, 4.88, 15.8], [4.8, 4.89, 15.81], [2.79, 9.94, 16.13], [5.02, 7.11, 16.15], [7.18, 0.23, 16.35], [2.98, 4.86, 17.24], [3.21, 7.08, 17.63], [6.79, 7.11, 17.64], [1.08, 9.95, 17.74], [6.91, 4.95, 18.23], [1.2, 2.11, 18.32], [4.78, 2.08, 18.34], [5.02, 9.86, 18.72], [0.81, 5.23, 19.62], [2.98, 2.12, 19.81], [5.21, 4.94, 19.84], [3.2, 9.89, 20.16], [6.82, 9.88, 20.16], [0.76, 7.08, 20.47], [5.16, 6.78, 20.71], [6.92, 2.05, 20.75], [7.02, 7.04, 22.08], [0.84, 1.79, 22.12], [5.23, 2.08, 22.35], [7.12, 4.88, 22.66], [2.8, 4.89, 22.67], [0.79, 9.94, 22.98], [3.02, 7.11, 23.01], [5.18, 0.23, 23.21], [0.98, 4.86, 24.1], [1.22, 7.08, 24.49], [4.79, 7.11, 24.5], [7.03, 9.95, 24.59], [4.91, 4.95, 25.09], [7.15, 2.11, 25.18], [2.78, 2.08, 25.19], [3.02, 9.86, 25.58], [6.76, 5.23, 26.47], [0.98, 2.12, 26.67], [3.21, 4.94, 26.7], [1.2, 9.89, 27.01], [4.82, 9.88, 27.02], [6.71, 7.08, 27.33], [3.16, 6.78, 27.56], [4.92, 2.05, 27.6], [5.02, 7.04, 28.93], [6.78, 1.79, 28.97], [3.23, 2.08, 29.21], [5.08, 4.88, 29.53], [0.79, 4.82, 29.46], [6.79, 9.93, 29.84], [1.07, 7.03, 29.86], [3.25, 0.24, 30.11], [6.92, 4.82, 30.89], [7.19, 7.04, 31.27], [2.7, 7.02, 31.49], [5.12, 9.97, 31.45], [2.69, 4.95, 32.32], [5.26, 2.1, 32.12], [0.91, 2.07, 32.14], [1.34, 9.85, 32.53], [4.65, 5.33, 33.48], [7.06, 1.96, 33.54], [1.09, 5.02, 34.06], [7.32, 9.72, 33.72], [2.91, 0.25, 34.16], [5.05, 7.32, 33.51], [1.06, 6.88, 34.93], [3.68, 8.17, 35.15], [1.2, 7.82, 56.38], [0.46, 6.65, 56.26], [0.47, 8.99, 56.27], [2.55, 7.82, 56.33], [6.5, 7.82, 55.36], [2.3, 0.32, 55.46], [6.55, 0.32, 54.49], [4.5, 1.5, 54.48], [4.5, 9.14, 54.47], [5.18, 0.32, 54.43], [1.02, 7.82, 53.45], [1.7, 6.64, 53.42], [1.7, 9.0, 53.42], [7.59, 7.82, 53.31], [3.78, 7.82, 52.51], [7.76, 0.32, 52.35], [3.62, 0.32, 51.52], [5.67, 1.5, 51.41], [5.67, 9.14, 51.41], [4.97, 0.32, 51.4], [1.27, 7.82, 50.43], [0.57, 6.64, 50.41], [0.56, 8.99, 50.41], [2.62, 7.81, 50.3], [6.42, 7.82, 49.45], [2.45, 0.32, 49.35], [6.59, 0.32, 48.51], [4.53, 1.49, 48.39], [4.55, 9.14, 48.38], [5.24, 0.32, 48.38], [1.01, 7.82, 47.41], [1.72, 6.64, 47.39], [1.71, 8.99, 47.4], [7.6, 7.82, 47.29], [3.8, 7.82, 46.43], [7.77, 0.32, 46.34], [3.63, 0.33, 45.48], [5.68, 1.5, 45.37], [5.69, 9.14, 45.37], [4.99, 0.32, 45.36], [1.27, 7.82, 44.39], [0.57, 6.64, 44.38], [0.56, 8.99, 44.38], [2.62, 7.81, 44.26], [6.42, 7.82, 43.41], [2.45, 0.32, 43.31], [6.59, 0.32, 42.47], [4.53, 1.49, 42.36], [4.55, 9.14, 42.35], [5.24, 0.32, 42.34], [1.01, 7.82, 41.36], [1.71, 6.64, 41.38], [1.72, 8.99, 41.32], [7.59, 7.82, 41.23], [3.81, 7.83, 40.35], [7.72, 0.3, 40.29], [3.59, 0.36, 39.43], [5.67, 1.49, 39.41], [5.62, 9.14, 39.14], [4.95, 0.33, 39.25], [1.35, 7.87, 38.33], [0.73, 6.66, 38.45], [0.58, 9.0, 38.3], [2.69, 7.95, 38.12], [6.6, 7.63, 37.31], [2.38, 0.45, 37.35], [6.77, 0.62, 36.55], [4.49, 1.21, 36.69], [5.17, 9.04, 35.88], [5.48, 0.34, 36.34], [1.2, 2.82, 56.38], [0.46, 1.65, 56.26], [0.47, 3.99, 56.27], [2.55, 2.82, 56.33], [6.5, 2.82, 55.36], [2.3, 5.32, 55.46], [6.55, 5.32, 54.49], [4.5, 6.5, 54.48], [4.5, 4.14, 54.47], [5.18, 5.32, 54.43], [1.02, 2.82, 53.45], [1.7, 1.64, 53.42], [1.7, 4.0, 53.42], [7.59, 2.82, 53.31], [3.78, 2.82, 52.51], [7.76, 5.32, 52.35], [3.62, 5.32, 51.52], [5.67, 6.49, 51.41], [5.67, 4.14, 51.41], [4.97, 5.32, 51.4], [1.27, 2.82, 50.43], [0.57, 1.65, 50.41], [0.56, 4.0, 50.41], [2.62, 2.81, 50.3], [6.42, 2.82, 49.45], [2.45, 5.32, 49.35], [6.59, 5.31, 48.51], [4.53, 6.49, 48.39], [4.55, 4.14, 48.38], [5.24, 5.32, 48.38], [1.01, 2.82, 47.41], [1.72, 1.65, 47.39], [1.71, 4.0, 47.4], [7.6, 2.83, 47.29], [3.8, 2.82, 46.43], [7.77, 5.32, 46.34], [3.63, 5.32, 45.48], [5.68, 6.49, 45.37], [5.69, 4.14, 45.37], [4.99, 5.31, 45.36], [1.27, 2.82, 44.39], [0.57, 1.65, 44.38], [0.56, 4.0, 44.38], [2.62, 2.81, 44.26], [6.42, 2.82, 43.41], [2.45, 5.32, 43.31], [6.59, 5.31, 42.47], [4.53, 6.49, 42.36], [4.55, 4.14, 42.35], [5.24, 5.32, 42.34], [1.0, 2.8, 41.37], [1.69, 1.62, 41.37], [1.71, 3.98, 41.35], [7.58, 2.82, 41.25], [3.78, 2.82, 40.41], [7.77, 5.31, 40.32], [3.62, 5.38, 39.39], [5.72, 6.49, 39.34], [5.65, 4.14, 39.41], [4.98, 5.33, 39.32], [1.23, 2.88, 38.37], [0.58, 1.68, 38.44], [0.53, 4.03, 38.3], [2.59, 2.86, 38.19], [6.32, 2.85, 37.4], [2.47, 5.32, 37.21], [6.57, 5.27, 36.57], [4.54, 6.5, 36.54], [4.47, 4.14, 36.53], [5.22, 5.28, 36.44]], "largest_force_eV_per_A": 0.063}, "notes_on_the_results": {"warnings": ["The joined cell has rearranged, moving an atom of As in AsS₂ by 1.5 Å, and another search could end elsewhere.", "The crystals have begun to react or mix, and the values include that. These atoms have lost at least half of their shortest bonds to their own crystal, and are bonded to the other: 1 S of AsS₂ (from As to La)."]}, "run_times": ["structure search with the learned potential PET-MAD and D3 (236 atoms): 703 s on 16 vCPUs (Intel Xeon).", "r²SCAN+rVV10 potentials and edges of a bulk crystal in our DFT code, 2 runs (20 to 24 atoms): 9 to 21 s each on 16 vCPUs (AMD EPYC, Intel Xeon).", "HSE06 band edges of a bulk crystal in our DFT code, 2 runs (20 to 24 atoms): 14 to 20 s each on 16 vCPUs (AMD EPYC).", "r²SCAN+rVV10 relaxation of a slab in our DFT code, 3 runs (96 to 236 atoms): 72 to 1,048 s each on 16 vCPUs (AMD EPYC, Intel Xeon).", "r²SCAN+rVV10 single point of a slab in our DFT code, 3 runs (96 to 236 atoms): 93 to 826 s each on 16 vCPUs (Intel Xeon)."]}